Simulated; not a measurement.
{"material": "amorphous Ge₃₉Si₈Te₃₁.₃Se₂₁.₇", "family": "chalcogenide glasses", "design": {"Ge": 39, "As": 0, "Sb": 0, "Si": 8, "Ga": 0, "chalcogens": {"Te": 59, "Se": 41}}, "nominal_atomic_percent": {"Ge": 39, "Si": 8, "Te": 31.27, "Se": 21.73}, "method": "One small cell of this glass, which a learned potential quenched from the melt. r²SCAN-D3 in the DFT code relaxed the atoms without spin, in a cell whose volume the potential had set, and HSE06 was run on the result. A gap lies between a cell's highest filled and lowest empty levels at Γ. The gap without tail states leaves about four orbitals per hundred atoms out of each band. The formation energy is from the elements' crystals, with no correction. The quench is many orders of magnitude faster than any real melt's, and the glass has no hydrogen or pores, so a deposited film may be denser or lighter. This composition may crystallise or unmix when it is really melted. In tests r²SCAN-D3 lowered the potential's resting cells by 20 to 75 meV/atom, so the potential's structures are approximate.", "check_against_measurements": "None of these values has been checked against measurements.", "atoms_in_the_cell": {"Ge": 31, "Se": 17, "Si": 7, "Te": 25}, "shows_crystalline_order": false, "formation_energy_ev_per_atom": -0.027, "r2scan_gap_ev": 0.672, "r2scan_gap_without_tail_states_ev": 1.218, "hse06_gap_ev": 0.986, "hse06_gap_without_tail_states_ev": 1.583, "relaxation": {"converged": true, "steps": 21, "energy_change_ev": -2.493, "largest_force_left_ev_per_angstrom": 0.036}, "structure_from_the_learned_potential": {"cubic_cell_side_angstrom": 13.465, "positions_angstrom": {"Ge": [[6.816, 2.151, 7.477], [9.753, 3.503, 13.285], [11.341, 9.307, 8.079], [2.707, 13.06, 4.287], [0.743, 10.065, 6.076], [7.229, 2.737, 9.954], [7.389, 3.32, 0.936], [9.449, 0.091, 6.892], [6.009, 8.747, 8.152], [9.612, 2.998, 4.081], [3.92, 8.257, 11.256], [9.25, 12.652, 4.567], [0.103, 10.622, 1.814], [1.719, 2.472, 6.506], [11.696, 9.913, 0.263], [7.912, 5.242, 10.067], [7.457, 7.012, 3.379], [0.657, 12.975, 0.982], [1.744, 7.194, 3.875], [5.77, 13.291, 2.467], [11.392, 4.153, 11.405], [3.934, 11.598, 9.393], [7.929, 6.997, 13.341], [11.904, 0.393, 13.429], [6.799, 1.23, 13.009], [11.382, 11.584, 3.643], [1.435, 9.673, 3.7], [0.849, 4.962, 1.477], [0.838, 12.54, 5.797], [7.625, 4.471, 3.227], [5.771, 12.142, 6.194]], "Se": [[11.314, 2.394, 1.275], [4.226, 10.497, 7.087], [12.502, 0.095, 4.564], [8.85, 9.499, 7.556], [4.528, 0.602, 5.494], [7.824, 5.68, 7.287], [11.866, 9.793, 5.558], [5.772, 3.855, 4.682], [4.747, 6.775, 9.255], [9.201, 2.476, 6.692], [10.144, 4.435, 9.42], [13.095, 6.457, 3.054], [8.361, 1.034, 3.275], [11.204, 13.007, 8.452], [6.437, 12.449, 0.268], [11.274, 6.928, 7.486], [9.553, 7.602, 4.383]], "Si": [[11.139, 7.655, 12.825], [9.244, 7.462, 6.636], [12.656, 1.293, 8.677], [1.927, 0.995, 2.464], [1.225, 10.593, 11.843], [3.847, 5.672, 7.42], [5.797, 5.636, 6.096]], "Te": [[10.076, 11.9, 1.01], [1.613, 8.963, 0.237], [6.903, 8.725, 1.443], [9.166, 8.151, 11.313], [6.143, 5.141, 12.935], [12.704, 3.302, 7.226], [5.903, 10.042, 10.61], [4.072, 1.9, 1.556], [8.958, 1.238, 11.427], [3.68, 10.909, 3.186], [10.143, 6.071, 1.129], [12.907, 6.322, 11.63], [0.679, 2.959, 3.386], [1.443, 0.149, 8.158], [7.233, 12.949, 8.254], [2.021, 9.574, 9.68], [5.065, 1.873, 11.166], [12.251, 11.009, 11.386], [1.719, 6.683, 6.526], [3.355, 3.464, 8.446], [13.072, 2.091, 11.059], [7.222, 11.02, 4.328], [2.362, 12.749, 12.435], [3.275, 5.971, 2.193], [5.505, 7.835, 4.943]]}}, "structure_relaxed_by_dft": {"cubic_cell_side_angstrom": 13.465, "positions_angstrom": {"Ge": [[6.703, 2.293, 7.518], [9.958, 3.585, 13.408], [11.586, 8.306, 7.628], [2.809, 13.04, 4.416], [0.768, 9.815, 6.104], [7.122, 3.108, 9.854], [7.596, 3.509, 0.812], [9.355, 0.166, 7.256], [5.996, 8.994, 7.823], [9.763, 2.927, 4.448], [3.608, 8.093, 10.879], [9.106, 12.63, 5.034], [0.704, 10.559, 1.709], [1.817, 2.571, 6.624], [12.07, 9.798, 0.701], [7.697, 5.569, 10.024], [6.961, 7.102, 3.234], [0.683, 13.053, 1.104], [1.842, 7.085, 3.453], [5.65, 13.287, 2.314], [11.332, 4.361, 11.466], [3.926, 11.57, 9.6], [8.05, 7.256, 0.011], [11.794, 0.321, 0.112], [6.97, 1.467, 12.875], [11.161, 11.583, 4.185], [1.65, 9.573, 3.768], [1.038, 4.605, 1.295], [0.895, 12.3, 5.815], [7.551, 4.46, 3.306], [5.698, 12.357, 6.412]], "Se": [[11.531, 2.5, 1.368], [4.111, 10.712, 7.191], [12.705, 13.374, 4.431], [9.165, 8.795, 7.854], [4.478, 0.792, 5.674], [7.632, 5.489, 6.757], [11.957, 9.513, 5.108], [5.402, 3.836, 4.252], [4.632, 7.057, 8.763], [9.238, 2.519, 7.057], [10.117, 5.082, 9.62], [13.22, 6.295, 2.652], [8.555, 0.973, 3.58], [11.235, 12.911, 8.505], [7.042, 12.796, 0.384], [11.131, 6.273, 6.294], [8.914, 8.208, 4.146]], "Si": [[11.309, 7.699, 13.19], [9.102, 7.241, 6.217], [12.65, 1.287, 8.724], [2.081, 0.966, 2.578], [1.144, 10.746, 11.838], [3.673, 5.514, 7.31], [5.489, 5.459, 5.82]], "Te": [[10.247, 11.376, 1.734], [2.039, 9.075, 0.011], [6.496, 8.826, 1.305], [9.423, 8.531, 11.705], [6.561, 5.293, 12.605], [12.643, 3.163, 7.136], [5.752, 9.768, 10.669], [4.107, 1.764, 1.316], [8.976, 1.637, 11.217], [3.874, 10.939, 3.253], [10.06, 6.154, 1.366], [13.051, 6.324, 12.021], [0.898, 2.925, 3.52], [1.419, 0.124, 8.138], [7.055, 13.179, 8.553], [1.782, 9.821, 9.577], [5.076, 2.046, 11.198], [12.09, 10.821, 11.722], [1.594, 6.023, 5.976], [3.054, 3.691, 8.852], [12.93, 2.166, 11.136], [7.232, 10.896, 4.944], [2.116, 13.009, 12.314], [3.409, 5.973, 1.786], [5.081, 7.79, 4.933]]}}, "run_times": ["a learned potential's quench at 0.5 K/ps in LAMMPS, 4 melts to a run, 4 runs (400 atoms): 5,101 to 6,685 s each on 4 vCPUs (AMD EPYC, Intel Xeon).", "a learned potential's quench of 6 small cells in LAMMPS (79 atoms): 260 s on 4 vCPUs (AMD EPYC).", "r²SCAN-D3 relaxation, 6 runs (79 to 82 atoms): 79 to 416 s each on 16 vCPUs (AMD EPYC, Intel Xeon).", "r²SCAN-D3 single point, 6 runs (79 to 82 atoms): 10 to 34 s each on 16 vCPUs (AMD EPYC, Intel Xeon).", "HSE06 single point, 6 runs (79 to 82 atoms): 26 to 39 s each on 16 vCPUs (AMD EPYC)."]}